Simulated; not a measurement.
{"formula": "La2Au9Zn3", "space_group": "C222", "property": "Bader charges", "method": {"name": "r²SCAN, with Bader's analysis of the density", "program": "our DFT code", "known_error": "In our tests on over 100 crystals, our DFT code's and VASP's mean charges of an element differed by 0.01 e in the median, and by about 0.3 e at most, in perchlorates, where our DFT code's match a calculation with all the electrons."}, "notes": ["Sites are numbered by element in the order of the structure's list, and are given only where an element's atoms differ by 0.05 e or more.", "A Bader charge is not an oxidation state: in a salt it's usually smaller, and in an alloy it also counts how the atoms share the space.", "Our own script averages the atoms' charges, and gives any maximum of the density on a bond between two like atoms of a non-metal or metalloid to those atoms.", "Electrons between the atoms, as in an electride, count as an atom's unless the density has a maximum there.", "The values leave out spin–orbit coupling."], "values": {"mean_charges_e": {"La": 1.71, "Au": -0.56, "Zn": 0.54}, "charges_of_unlike_sites_e": {"Au1": -0.33, "Au2": -0.62, "Au3": -0.55, "Au4": -0.59, "Zn1": 0.58, "Zn2": 0.53, "Zn3": 0.51}, "mean_basin_volumes_Å3": {"La": 19.9, "Au": 21.3, "Zn": 12.9}}, "structure": {"cell": {"a": 5.359, "b": 10.039, "c": 10.039}, "sites": [["La", "4k", 0.25, 0.25, 0.2439], ["Au", "2a", 0, 0, 0], ["Au", "4k", 0.25, 0.25, 0.5455], ["Au", "4k", 0.25, 0.25, 0.9394], ["Au", "8l", 0.2476, 0.4476, 0.7405], ["Zn", "2b", 0, 0.5, 0], ["Zn", "2c", 0.5, 0, 0.5], ["Zn", "2d", 0, 0, 0.5]], "relaxed_in": "r²SCAN", "starting_structure": "a guess, made by putting other elements into another crystal's structure, and relaxing or resizing it with learned potentials"}, "ground_state": {"method": "r²SCAN", "program": "our DFT code", "energy_above_hull_meV_per_atom": 0, "magnetic_order": "none"}, "run_times": {"this_property": ["Our DFT code, r²SCAN single point with Bader charges (14 atoms, 320 k-points): 32 s on 16 vCPUs (AMD EPYC)."]}}